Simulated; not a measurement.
{"property": "nucleation of a metal on a surface: a small cluster, flat against heaped", "metal": "Pd", "atoms": 6, "substrate": "Ag(111)", "series": ["Pd clusters on Ag(111), by the number of atoms", "Clusters of 6 atoms on Ag(111), by the metal", "Clusters of 6 Pd atoms, by the substrate"], "slab": "The slab was cut from the bulk crystal, and its lowest 32 atoms are held. Its cell has 64 atoms.", "method": "Plane-wave PAW DFT, with a dipole correction, a 3×3 k-mesh and 0.15 eV of Gaussian smearing, from which the energies are extrapolated to none. r²SCAN+rVV10 (cutoff 450 eV) chose the structures. RPBE (420 eV) and PBEsol (420 eV) relaxed those again wherever they give a value, with no wider search. Each of these has its own lattice constant. In the DFT code each final energy had a search for lower electronic states with collinear spins, which doesn't try every magnetic order. There is no spin–orbit, zero-point or thermal term, and no vibrations were calculated. The free atom is in each method's lowest state, which needn't be the real atom's.", "search": "The learned potentials PET-MAD-S v1.6.0 and PET-OMat-S v1.0.0 (with D3) relaxed 200 random, grown and altered starts, and any that split or came within 4.3 Å of its periodic image was dropped. r²SCAN+rVV10 at 450 eV on a 2×2 k-mesh shifted off Γ began to relax 21 of their low structures, and went on with 9, of which 5 had the full settings. A potential also chose some of the relaxations' steps, but every structure here ends on DFT's own forces (at most 0.06 eV/Å, or 0.08 in the other relaxed methods).", "definitions": "A cluster is heaped if an atom sits on top of others, or stands over 1.2 Å above one and clearly further from the slab, so an upright one counts. Any other is called flat, and can be tilted, puckered or even three-dimensional. Either may be a saddle. One under which a bond of the slab has parted counts apart, as reacted. Reactions, alloying and defects weren't searched for. But for their difference, the energies are of the lower of flat and heaped, and a positive binding is a gain.", "known_errors": "This method missed our own marks against measurements. In r²SCAN+rVV10, dimers' binding on metals had a median error of 47% (0.09 eV; always guessing the measured median gives 34%), too strong in 6 of 14, with the right sign in 10 of 11 changes over 0.1 eV. Lone atoms' binding, nearly all on metals, had a median error of 26% (0.53 eV; always guessing the measured median gives 15%), too strong in 21 of 26, with the right sign in 48 of 62 changes over 0.1 eV. Whether the flat cluster of six is the lower gave the observed wetting in 50 of 59 pairs, and wrongly said 'wets' in 9 and 'does not wet' in 0, while guessing that metals alone are wetted gets 50. No nitride, silica or passivated face was among these. A search of twice the effort from another seed, on 25 random pairs of this sort, ended over 0.1 eV lower for 8 of 129 structures and as much higher for 1 (by at most 1.2 eV, or 11% of that one's binding against free atoms). It found 6 forms that the first hadn't, and missed 3. With a denser mesh (and a metal one layer thicker) or a wider sheet, the binding per atom of 12 clusters of four against free atoms moved by at most 0.09 eV (2%). Heaped less flat moved by at most 0.11 eV (10% of its mean size), but for one case whose new search missed the lowest heap, by 2.0 eV.", "doubts": ["Bulk Pd is magnetic in r²SCAN+rVV10 and RPBE, which the real metal isn't.", "Some of these results are doubtful; see the notes after them."], "energies_eV": {"heaped less flat, for the whole cluster (positive if flat is lower)": {"r²SCAN+rVV10": 0.72, "RPBE": 0.57, "PBEsol": 0.7}, "binding per atom, against lone adatoms": {"r²SCAN+rVV10": 0.6, "RPBE": 0.44, "PBEsol": 0.65}, "binding of the last atom, against a lone adatom": {"r²SCAN+rVV10": 0.85, "RPBE": 0.64, "PBEsol": 0.94}, "energy per atom over the bulk metal": {"r²SCAN+rVV10": 0.78, "RPBE": 0.58, "PBEsol": 0.82}, "binding per atom, against free atoms": {"r²SCAN+rVV10": 3.66, "RPBE": 2.51, "PBEsol": 3.62}, "binding against two clusters, of 4 and 2 atoms": {"r²SCAN+rVV10": 1.23, "RPBE": 0.93, "PBEsol": 1.35}, "binding against two clusters, of 3 and 3 atoms": {"r²SCAN+rVV10": 1.26, "RPBE": 0.93, "PBEsol": 1.38}}, "agreement_on_the_sign": {"heaped less flat, for the whole cluster (positive if flat is lower)": "all 3 methods agree", "binding per atom, against lone adatoms": "all 3 methods agree"}, "reacted_over_the_lowest_intact_in_r²SCAN+rVV10_eV": -0.55, "structures_in_r²SCAN+rVV10": {"surface_cell_ang": [[11.53, 0.0], [5.77, 9.99]], "flat": {"shape": "planar", "raised_atoms": 0, "distances_between_neighbours_ang": [2.68, 2.68, 2.68, 2.68, 2.68, 2.68, 2.75, 2.75, 2.75], "each_atom's_nearest_in_the_slab_ang": ["Ag 2.72, Ag 2.73, Ag 2.73", "Ag 2.72, Ag 2.73, Ag 2.73", "Ag 2.68, Ag 2.68, Ag 2.77", "Ag 2.72, Ag 2.73, Ag 2.73", "Ag 2.68, Ag 2.68, Ag 2.77", "Ag 2.68, Ag 2.68, Ag 2.77"], "heights_over_the_clean_slab's_highest_atom_but_H_ang": [2.06, 2.06, 2.1, 2.06, 2.1, 2.1], "largest_move_of_a_slab_atom_but_H_ang": 0.15, "bader_charge_e": -0.74, "atoms'_Hirshfeld_moments_muB": [0.0, 0.0, 0.0, 0.0, 0.0, 0.0], "moment_of_the_cell_muB": 0.0, "work_function_eV": 4.65, "binding_within_the_cluster_lifted_off_and_frozen_eV": 9.98, "binding_of_that_frozen_cluster_to_the_slab_eV": 11.99, "distance_to_its_periodic_image_ang": 6.2, "atoms_from_its_middle_ang": ["Pd 0.00 -1.59 -0.02", "Pd -1.38 0.79 -0.02", "Pd 2.68 -1.55 0.02", "Pd 1.38 0.79 -0.02", "Pd 0.00 3.10 0.02", "Pd -2.68 -1.55 0.02"], "nearest_slab_atoms_ang": ["Ag 1.44 -2.57 -2.12", "Ag -1.50 2.53 -2.12", "Ag -1.44 -2.57 -2.12", "Ag -2.94 0.04 -2.12", "Ag 1.50 2.53 -2.12", "Ag 2.95 0.04 -2.12", "Ag 0.00 0.00 -2.23", "Ag -4.33 -2.50 -1.99", "Ag 4.33 -2.50 -1.99", "Ag 0.00 5.00 -1.99"]}, "heaped": {"shape": "three-dimensional", "raised_atoms": 1, "distances_between_neighbours_ang": [2.61, 2.63, 2.63, 2.67, 2.67, 2.72, 2.72, 2.76, 2.76, 2.8], "each_atom's_nearest_in_the_slab_ang": ["Ag 2.64, Ag 2.71, Ag 2.76", "Ag 2.64, Ag 2.71, Ag 2.76", "Ag 2.62, Ag 2.68, Ag 2.91", "Ag 2.67, Ag 2.67, Ag 2.73", "Ag 2.62, Ag 2.68, Ag 2.90", "Ag 3.19"], "heights_over_the_clean_slab's_highest_atom_but_H_ang": [2.11, 2.11, 2.03, 1.96, 2.02, 3.27], "largest_move_of_a_slab_atom_but_H_ang": 0.26, "bader_charge_e": -0.61, "atoms'_Hirshfeld_moments_muB": [0.0, 0.0, 0.0, 0.0, 0.0, 0.0], "moment_of_the_cell_muB": 0.0, "work_function_eV": 4.63, "binding_within_the_cluster_lifted_off_and_frozen_eV": 11.36, "binding_of_that_frozen_cluster_to_the_slab_eV": 9.9, "distance_to_its_periodic_image_ang": 7.0, "atoms_from_its_middle_ang": ["Pd 0.92 -2.15 -0.14", "Pd 2.32 0.28 -0.14", "Pd 0.52 2.31 -0.22", "Pd -1.98 1.14 -0.29", "Pd -1.75 -1.60 -0.22", "Pd -0.03 0.01 1.02"], "nearest_slab_atoms_ang": ["Ag -0.81 2.14 -2.47", "Ag -2.26 -0.37 -2.47", "Ag 2.27 -2.95 -2.27", "Ag 3.69 -0.49 -2.27", "Ag 2.25 2.05 -2.25", "Ag -0.65 -2.97 -2.26", "Ag 0.55 -0.32 -2.10", "Ag -3.67 2.12 -2.19", "Ag -3.53 -2.92 -2.10", "Ag 0.76 4.52 -2.10"]}, "reacted": {"shape": "three-dimensional", "distances_between_neighbours_ang": [2.67, 2.67, 2.68, 2.7, 2.7, 2.7, 2.73, 2.73, 2.74, 2.76], "each_atom's_nearest_in_the_slab_ang": ["Ag 2.69, Ag 2.71, Ag 2.73", "Ag 2.70, Ag 2.74, Ag 2.75, Ag 2.75", "Ag 2.71, Ag 2.71", "Ag 2.69, Ag 2.73", "Ag 2.74, Ag 2.74, Ag 2.78, Ag 2.88, Ag 2.88, Ag 2.89", "Ag 2.70, Ag 2.72, Ag 2.74"], "heights_over_the_clean_slab's_highest_atom_but_H_ang": [2.09, 2.07, 2.08, 2.03, -0.18, 2.06], "slab_bonds_parted": {"Ag–Ag": 15}, "largest_move_of_a_slab_atom_but_H_ang": 2.88, "bader_charge_e": -0.77, "atoms'_Hirshfeld_moments_muB": [0.0, 0.0, 0.0, 0.0, 0.0, 0.0], "moment_of_the_cell_muB": 0.0, "work_function_eV": 4.57, "distance_to_its_periodic_image_ang": 6.2, "atoms_from_its_middle_ang": ["Pd 2.26 2.06 0.40", "Pd -0.43 2.13 0.38", "Pd -0.47 -2.56 0.39", "Pd 0.90 -0.27 0.34", "Pd -0.46 -1.13 -1.87", "Pd -1.80 -0.24 0.37"], "nearest_slab_atoms_ang": ["Ag 0.98 1.36 -1.85", "Ag 2.46 -1.14 -1.67", "Ag -3.35 -1.14 -1.66", "Ag -0.45 3.92 -1.65", "Ag -1.91 -3.61 -1.65", "Ag 3.90 1.36 -1.64", "Ag 1.00 -3.60 -1.64", "Ag -1.90 1.38 -1.83", "Ag 2.43 3.89 -1.62", "Ag -3.17 2.14 0.51", "Ag -1.90 -1.96 -4.04", "Ag 1.00 -1.96 -4.04", "Ag -0.46 0.54 -4.10"]}}, "lone_adatom": {"binding_against_the_free_atom_eV": {"r²SCAN+rVV10": 3.07, "RPBE": 2.07, "PBEsol": 2.97}, "in_r²SCAN+rVV10": {"each_atom's_nearest_in_the_slab_ang": ["Ag 2.62, Ag 2.62, Ag 2.63"], "heights_over_the_clean_slab's_highest_atom_but_H_ang": [1.94], "largest_move_of_a_slab_atom_but_H_ang": 0.08, "bader_charge_e": -0.16, "atoms'_Hirshfeld_moments_muB": [0.0], "moment_of_the_cell_muB": 0.0, "work_function_eV": 4.46}}, "free_atom's_unpaired_electrons": {"r²SCAN+rVV10": 0.0, "RPBE": 0.0, "PBEsol": 0.0}, "bulk_metal_cohesive_energy_eV": {"r²SCAN+rVV10": 4.44, "RPBE": 3.09, "PBEsol": 4.44}, "clean_slab_in_r²SCAN+rVV10": {"work_function_eV": 4.53}, "other_runs": "Those of the lone adatom, the clean slab and the other references are in this pair's record of two atoms, and each smaller cluster's in its own.", "notes_on_the_results": {"doubts": ["With 4, 5 and 6 Pd a reacted structure lies lower in r²SCAN+rVV10, so the intact ones that the energies use are only metastable."]}, "run_times": ["search for a cluster's structures on the learned potential PET-MAD-S v1.6.0 (70 atoms): 564 s on 8 vCPUs (AMD EPYC).", "search for a cluster's structures on the learned potential PET-OMat-S v1.0.0 (70 atoms): 274 s on 8 vCPUs (AMD EPYC).", "r²SCAN+rVV10 points of a first look at a cluster (first steps chosen on PET-MAD-S v1.6.0, corrected to them), in the DFT code, 12 runs (70 atoms): 17 to 36 s each on one H100.", "r²SCAN+rVV10 points of a first look at a cluster (first steps chosen on PET-OMat-S v1.0.0, corrected to them), in the DFT code, 9 runs (70 atoms): 16 to 27 s each on one H100.", "r²SCAN+rVV10 points that relax a cluster (first steps chosen on PET-OMat-S v1.0.0, corrected to them), in the DFT code (70 atoms): 30 s on one H100.", "r²SCAN+rVV10 points that relax a cluster, with the search for lower states (first steps chosen on PET-MAD-S v1.6.0, corrected to them), in the DFT code, 3 runs (70 atoms): 44 to 63 s each on one H100.", "r²SCAN+rVV10 points that relax a cluster, with the search for lower states (first steps chosen on PET-OMat-S v1.0.0, corrected to them), in the DFT code, 2 runs (70 atoms): 37 to 53 s each on one H100.", "RPBE points that relax a cluster, with the search for lower states (first steps chosen on PET-MAD-S v1.6.0, corrected to them), in the DFT code, 2 runs (70 atoms): 29 to 40 s each on one H100.", "PBEsol points that relax a cluster, with the search for lower states (first steps chosen on PET-MAD-S v1.6.0, corrected to them), in the DFT code, 2 runs (70 atoms): 27 to 28 s each on one H100.", "r²SCAN+rVV10 single points of a cluster lifted off its slab, with the search for lower states, in the DFT code, 2 runs (6 atoms): 13 to 17 s each on one H100."]}